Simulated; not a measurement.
{"material": "amorphous Si₉₄Y₆ oxynitride with 35% N", "family": "silicate, aluminate and oxynitride glasses", "design": {"Al": 0, "Mg": 0, "Sr": 0, "La": 0, "Y": 6, "Sc": 0, "Ta": 0, "Ti": 0, "nitrogen": 35}, "nominal_atomic_percent": {"Si": 35.12, "Y": 2.24, "O": 40.72, "N": 21.92}, "method": "One small cell of this glass, which a learned potential quenched from the melt. r²SCAN in the DFT code relaxed the atoms without spin, in a cell whose volume the potential had set, and HSE06 was run on the result. A gap lies between a cell's highest filled and lowest empty levels at Γ, so tail and defect states count. The formation energy is from the elements' crystals and O₂ and N₂ molecules, with no correction. The quench is many orders of magnitude faster than any real melt's, and the glass has no hydrogen or pores, so a deposited film may be denser or lighter. This composition may crystallise, unmix or lose nitrogen when it is really melted.", "check_against_measurements": "None of these values has been checked against measurements.", "atoms_in_the_cell": {"N": 17, "O": 32, "Si": 28, "Y": 1}, "shows_crystalline_order": false, "formation_energy_ev_per_atom": -2.197, "r2scan_gap_ev": 3.916, "hse06_gap_ev": 4.875, "relaxation": {"converged": true, "steps": 7, "energy_change_ev": -0.089, "largest_force_left_ev_per_angstrom": 0.016}, "structure_from_the_learned_potential": {"cubic_cell_side_angstrom": 10.016, "positions_angstrom": {"N": [[8.665, 3.393, 5.176], [9.549, 4.853, 0.142], [7.024, 8.24, 9.769], [5.131, 5.934, 8.824], [6.536, 5.195, 6.451], [3.719, 4.779, 6.333], [0.647, 6.146, 7.453], [1.254, 3.957, 6.011], [5.025, 3.248, 8.241], [3.693, 4.096, 3.618], [1.315, 7.174, 4.86], [3.879, 3.972, 0.741], [6.461, 7.94, 7.348], [8.474, 7.272, 5.42], [2.039, 0.083, 4.37], [7.428, 2.786, 9.844], [2.663, 4.628, 8.763]], "O": [[6.027, 0.646, 8.572], [5.745, 7.202, 4.79], [4.642, 8.441, 2.507], [7.306, 4.722, 1.722], [5.775, 3.174, 5.048], [3.418, 9.194, 0.084], [5.659, 2.607, 2.072], [6.996, 8.989, 3.591], [8.396, 9.981, 8.049], [3.55, 1.984, 5.543], [1.149, 10.006, 9.22], [0.752, 2.539, 3.579], [3.07, 9.971, 7.239], [3.18, 1.85, 2.471], [9.735, 7.522, 9.537], [3.071, 1.683, 9.26], [9.421, 3.59, 7.932], [7.94, 5.993, 8.522], [0.299, 8.805, 6.737], [8.39, 0.029, 5.432], [7.223, 2.544, 7.12], [1.089, 0.611, 1.847], [3.423, 6.714, 0.818], [4.609, 9.567, 4.972], [9.014, 9.663, 0.799], [2.07, 8.174, 2.393], [9.744, 8.863, 3.53], [0.148, 1.484, 6.673], [9.634, 4.746, 2.914], [8.588, 7.003, 1.703], [8.268, 2.498, 2.498], [9.983, 2.115, 0.079]], "Si": [[0.287, 0.579, 0.463], [1.328, 8.553, 3.83], [5.094, 4.837, 7.431], [8.792, 5.395, 1.597], [1.791, 1.294, 3.115], [7.076, 3.099, 1.511], [3.403, 8.226, 1.439], [3.787, 5.484, 9.887], [6.937, 9.306, 8.352], [4.119, 3.184, 2.249], [9.573, 6.052, 8.842], [6.58, 6.899, 8.752], [2.041, 4.908, 7.171], [3.6, 3.185, 9.229], [6.848, 6.888, 5.988], [8.577, 8.144, 0.502], [2.736, 0.127, 8.881], [8.391, 8.753, 4.42], [9.351, 0.093, 6.742], [9.251, 3.213, 3.568], [3.304, 0.366, 5.599], [9.901, 3.085, 6.44], [5.441, 8.583, 3.946], [7.087, 3.623, 5.887], [0.173, 7.268, 6.144], [6.41, 2.267, 8.499], [4.155, 3.479, 5.136], [9.084, 3.301, 9.493]], "Y": [[1.75, 5.078, 4.1]]}}, "structure_relaxed_by_dft": {"cubic_cell_side_angstrom": 10.016, "positions_angstrom": {"N": [[8.667, 3.395, 5.171], [9.558, 4.851, 0.128], [7.042, 8.243, 9.76], [5.13, 5.941, 8.848], [6.548, 5.199, 6.489], [3.725, 4.772, 6.366], [0.648, 6.141, 7.435], [1.276, 3.944, 6.006], [5.032, 3.244, 8.257], [3.688, 4.116, 3.628], [1.311, 7.154, 4.834], [3.884, 3.976, 0.749], [6.465, 7.937, 7.347], [8.464, 7.293, 5.424], [2.037, 0.084, 4.379], [7.435, 2.783, 9.829], [2.669, 4.632, 8.773]], "O": [[6.026, 0.645, 8.557], [5.728, 7.193, 4.79], [4.616, 8.444, 2.533], [7.294, 4.704, 1.698], [5.774, 3.192, 5.048], [3.438, 9.197, 0.087], [5.649, 2.604, 2.079], [6.977, 8.997, 3.593], [8.399, 9.974, 8.026], [3.559, 1.989, 5.541], [1.169, 9.988, 9.243], [0.744, 2.56, 3.575], [3.072, 9.97, 7.252], [3.178, 1.855, 2.483], [9.761, 7.523, 9.555], [3.071, 1.684, 9.28], [9.422, 3.58, 7.916], [7.957, 6.017, 8.542], [0.306, 8.809, 6.692], [8.384, 0.038, 5.418], [7.23, 2.537, 7.11], [1.09, 0.624, 1.865], [3.42, 6.711, 0.855], [4.61, 9.566, 4.995], [9.032, 9.658, 0.805], [2.043, 8.188, 2.379], [9.733, 8.864, 3.537], [0.153, 1.477, 6.648], [9.609, 4.733, 2.901], [8.581, 6.989, 1.697], [8.244, 2.483, 2.498], [10.001, 2.107, 0.066]], "Si": [[0.3, 0.574, 0.469], [1.315, 8.55, 3.83], [5.096, 4.844, 7.461], [8.774, 5.384, 1.578], [1.797, 1.305, 3.136], [7.061, 3.085, 1.493], [3.393, 8.234, 1.448], [3.781, 5.492, 9.901], [6.943, 9.302, 8.346], [4.111, 3.2, 2.265], [9.588, 6.071, 8.835], [6.585, 6.902, 8.743], [2.073, 4.911, 7.157], [3.601, 3.189, 9.233], [6.84, 6.89, 5.982], [8.586, 8.14, 0.497], [2.75, 0.131, 8.889], [8.372, 8.762, 4.418], [9.35, 0.085, 6.718], [9.231, 3.199, 3.555], [3.31, 0.375, 5.607], [9.913, 3.077, 6.428], [5.429, 8.578, 3.962], [7.088, 3.628, 5.891], [0.175, 7.262, 6.132], [6.416, 2.257, 8.486], [4.151, 3.501, 5.147], [9.094, 3.295, 9.478]], "Y": [[1.702, 5.049, 4.056]]}}, "run_times": ["a learned potential's quench at 7 K/ps in LAMMPS, 4 melts to a run, 4 runs (396 to 399 atoms): 4,353 to 4,503 s each on 4 vCPUs (AMD EPYC).", "a learned potential's quench of 6 small cells in LAMMPS (83 atoms): 278 s on 4 vCPUs (AMD EPYC).", "r²SCAN relaxation, 6 runs (78 to 83 atoms): 14 to 108 s each on 16 vCPUs (AMD EPYC, Intel Xeon).", "r²SCAN single point, 6 runs (78 to 83 atoms): 6 to 10 s each on 16 vCPUs (AMD EPYC, Intel Xeon).", "HSE06 single point, 6 runs (78 to 83 atoms): 11 to 33 s each on 16 vCPUs (AMD EPYC, Intel Xeon)."]}